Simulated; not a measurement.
{"series": "Thermal ALD from Ir(acac)(CO)2 and O3 and then H2", "what_changes": "the film or its face", "about": "These values are gathered from the members' own records, and the series may have further members that aren't given here. A pair of members is compared in the methods that have both. The methods disagree on it if two put it in opposite orders, each by more than any stated margin, and it's otherwise too close to tell if one is within that margin. Signs are counted likewise. A percentage is null where the mean size is within the margin. Agreement between methods doesn't show that they're right.", "quantities": [{"quantity": "the lowest temperature at which the film grows, limited or not, in K", "methods_and_checks": ["Our own mean-field simulations of thermal ALD on one face of the film, every 25 °C from 50 to 650 °C, with rate constants from plane-wave DFT: rev-vdW-DF2's structures and vibrations, and each functional's single points. Doses are 10 Pa of the precursor for 2 s and 100 Pa of each co-reactant for 10 s. optB88-vdW is close kin to rev-vdW-DF2, and RPBE has no dispersion, which can give a molecule a false barrier to landing. The model has only the film's own surface and buries free carbon only where a quantity says so, so it can miss the decomposition that ends a real window. It assumes that by-products never return, so that an uphill cycle can run, that a dose of Si or B limits itself, and that just one layer of a compound film can react in a cycle, and mixes freely. It also assumes that H and a co-reactant's own species don't crowd the precursor's, though in DFT's layers they do. Many windows rest on that, so a note gives rev-vdW-DF2's value with shared crowding where it differs. Each cycle has its own list of steps, whose choice can change a carbon-bearing precursor's growth hundreds of times, and decide whether there is any. A full layer can jam, since a step's products need their whole size in it, which can give a false lack of growth. Growth can be very sensitive to those sizes: making one residue 7% smaller cut one cycle's a hundredfold, and giving fragments that differ only in H their own sizes, in place of one, moved some onsets by over 200 K, in several functionals alike. Growth counts as the film's where it's near its composition, the precursor doesn't go on depositing with its residues, and no one foreign solid stays favoured, with over one atom a nm² of its foreign elements on the face, through all the doses (in unlimited growth, the precursor's) of the last cycle, or of most of the last ones where they swing. One usually is after some dose, so a real film may be impure. Growth doesn't count as self-limited where a longer dose of the precursor, or of a co-reactant with Al or Zn, was found to raise the deposit steeply, to several layers. All four functionals put every checked deposition from a halide, a carbonyl or RuO4 too far uphill, by about half of its enthalpy's mean size, so a lack of growth, or etching, may be false even where they agree. This model missed our pass mark against published processes (70% of each outcome right, and temperatures within 50 K, better than guessing their median and 75% in order). So did an earlier version, whose cases guided its changes. It ran at its own doses, on flat faces, and is fitted to no case, but wasn't built blind to any. Growth counted, self-limited or not, at any temperature that the paper tried, unless one foreign solid stayed favoured. The figures are rev-vdW-DF2's. Its new cases are too few for a pass. Of 6 processes that grew the metal, it grew it in 3, but all of those are just old cases with one more dose. In 6 that grew an oxide or a nitride, it grew no metal, but nothing else either. For 7 precursors, its temperatures of decomposition were a mean 219 K from the published ones (42% of the absolute temperature; +162 K with its sign), or 120 K (23%; +40 K) if their carbon can become graphite, against 85 K for guessing their median. Many of the published ones are only upper bounds, and one is disputed. On the old cases, which are no test of the changes, it grew the metal in 19 of the 24 that did (RPBE in 4, and rev-vdW-DF2 in 2 if every adsorbate crowds every other), and wrongly in 3 of the 11 that didn't. It was off by 78 K (16%; +58 K) in 18 lowest reported temperatures of growth, against 47 K for guessing, and by 267 K (50%; +255 K) in 8 of decomposition, or 126 K (24%; +37 K) with graphite, against 86 K. Temperatures outside 50 to 650 °C count as those ends, and without graphite 9 of the 15 precursors didn't decompose below 650 °C. Most of the processes that grew the metal burn the ligands of Ru, Rh or Ir, and none confirms the model's growth from a chloride, or of a silicide or an aluminide. The model also missed our pass mark on published processes for Co, Cu, Ni, Pt, W and four nitrides, with no silicide or aluminide among them. They were listed beforehand, but the model was then changed after runs on closely related cycles, and a few weren't calculated. In rev-vdW-DF2 it grew the metal in 13 of 15 that did (7 if every adsorbate crowds every other, and 4 in RPBE), though two of those were only a Cu precursor's own decomposition. The count stayed at 13 until more of nitrogen's steps were added, which made it 14, but that came after these results had been seen, so the gain is no test. It grew the metal in just 2 of 12 more that had been set aside as poorer tests. It grew a conducting nitride in 2 of 10 that did, and only from 450 °C. Of 28 that gave an oxide, another nitride or nothing, it wrongly grew the conductor in 11 (4 with that crowding), and nothing in 14. With O₂ or O₃ as the only co-reactant, all 12 processes of Co, Cu, Ni and W really gave oxides, but it gave the metal in 7. It was off by a mean 122 K (23% of the absolute temperature; +89 K with its sign) in 11 lowest reported temperatures of growth, most of all on the nitrides, against 79 K for guessing their median. In 11 temperatures of decomposition, many only bounds and none on Cu or Ni, it was off by 264 K (51%; +264 K), or 135 K (26%; +84 K) with graphite, against 66 K. Those figures count as 650 °C the 2 that didn't grow below that, and the 7 that didn't decompose (1 with graphite)."], "members": [{"member": "Ir(100)", "note": "None up to 923 K in RPBE. Perhaps lower in rev-vdW-DF2 and r²SCAN+rVV10. With shared crowding, 498 K. At 225 °C rev-vdW-DF2 favours solid C after Ir(acac)(CO)2, by 1.11 eV an atom; and IrO2 after O3, by 0.49 eV an atom. The model keeps such atoms on top, for another dose to remove, so a real film may be less pure, or that solid. The precursor's carbon has no sink in the model's main runs, so any that stays shuts the face, and limits the growth by assumption. A lack of deposition by the precursor alone, or a window's upper end, is therefore no sign that it's stable. In the other limit, if its carbon can also become graphite with no barrier, which may be too easy, the precursor alone first goes on depositing at 175 °C in rev-vdW-DF2. Only bare C atoms and chains become graphite, so any other fragments can jam the face, and delay that by over 100 K. IrO2 or IrO3 leaves as fast as its vapour pressure in the model allows at 325 to 650 °C in rev-vdW-DF2; 500 to 650 °C in r²SCAN+rVV10; 350 to 650 °C in optB88-vdW. That rate is an upper bound, and the pressure can be several powers of ten off, so any etching, onset or end of growth there is unsure. Up to 400 °C the film is etched as IrO3 in only some functionals (400 °C in rev-vdW-DF2; 50 to 400 °C in RPBE), so that may be their error. At 50 °C that gas's vapour pressure is about 1e-21 Pa in rev-vdW-DF2, 1e-30 Pa in r²SCAN+rVV10, 1e-22 Pa in optB88-vdW and 1e2 Pa in RPBE.", "rev-vdW-DF2": 323.0, "r²SCAN+rVV10": 323.0, "optB88-vdW": 348.0}, {"member": "Ir(111)", "note": "None up to 923 K in RPBE. With shared crowding, 498 K. At 225 °C rev-vdW-DF2 favours solid C after Ir(acac)(CO)2, by 0.89 eV an atom; and IrO2 after O3, by 1.07 eV an atom. The model keeps such atoms on top, for another dose to remove, so a real film may be less pure, or that solid. The precursor's carbon has no sink in the model's main runs, so any that stays shuts the face, and limits the growth by assumption. A lack of deposition by the precursor alone, or a window's upper end, is therefore no sign that it's stable. In the other limit, if its carbon can also become graphite with no barrier, which may be too easy, the precursor alone first goes on depositing at 175 °C in rev-vdW-DF2. Only bare C atoms and chains become graphite, so any other fragments can jam the face, and delay that by over 100 K. IrO2 or IrO3 leaves as fast as its vapour pressure in the model allows at 325 to 350 and 425 to 650 °C in rev-vdW-DF2; 500 to 650 °C in r²SCAN+rVV10; 325 to 650 °C in optB88-vdW. That rate is an upper bound, and the pressure can be several powers of ten off, so any etching, onset or end of growth there is unsure. Up to 400 °C the film is etched as IrO3 in only some functionals (50 to 400 °C in RPBE), so that may be their error. At 50 °C that gas's vapour pressure is about 1e-21 Pa in rev-vdW-DF2, 1e-30 Pa in r²SCAN+rVV10, 1e-22 Pa in optB88-vdW and 1e2 Pa in RPBE.", "rev-vdW-DF2": 398.0, "r²SCAN+rVV10": 373.0, "optB88-vdW": 423.0}, {"member": "Ir(211)", "note": "None up to 923 K in RPBE. With shared crowding, 448 K. The model keeps such atoms on top, for another dose to remove, so a real film may be less pure, or that solid. In the model all sites are alike, and each fragment and top has the best place that was found, so on this face every site can act as the step's edge, and the terraces have no paths of their own. As the precursor lands, a ligand already lets go of much of its hold on the metal, so its binding includes that, and its first barriers aren't those of the whole molecule. Whether a search finds such a form is partly chance, and can make similar precursors' binding differ by over 2 eV. The precursor's carbon has no sink in the model's main runs, so any that stays shuts the face, and limits the growth by assumption. A lack of deposition by the precursor alone, or a window's upper end, is therefore no sign that it's stable. In the other limit, if its carbon can also become graphite with no barrier, which may be too easy, the precursor alone first goes on depositing at 200 °C in rev-vdW-DF2. Only bare C atoms and chains become graphite, so any other fragments can jam the face, and delay that by over 100 K. IrO2 or IrO3 leaves as fast as its vapour pressure in the model allows at 325 and 400 to 650 °C in rev-vdW-DF2; 500 to 650 °C in r²SCAN+rVV10; 325 to 650 °C in optB88-vdW; 75 °C in RPBE. That rate is an upper bound, and the pressure can be several powers of ten off, so any etching, onset or end of growth there is unsure. Up to 400 °C the film is etched as IrO3 in only some functionals (400 °C in rev-vdW-DF2; 50 to 400 °C in RPBE), so that may be their error. At 50 °C that gas's vapour pressure is about 1e-21 Pa in rev-vdW-DF2, 1e-30 Pa in r²SCAN+rVV10, 1e-22 Pa in optB88-vdW and 1e2 Pa in RPBE.", "rev-vdW-DF2": 423.0, "r²SCAN+rVV10": 423.0, "optB88-vdW": 448.0}], "agreement": {"margin": 25.0, "all methods": {"on_each_member's_sign": {"agree": 3, "disagree": 0}, "on_each_pair's_order": {"agree": 2, "disagree": 0, "too_close_to_tell": 1}}, "r²SCAN+rVV10 against rev-vdW-DF2": {"on_each_member's_sign": {"agree": 3, "disagree": 0}, "on_each_pair's_order": {"agree": 2, "disagree": 0, "too_close_to_tell": 1}, "mean_difference": -8.33, "mean_absolute_difference_as_percent_of_the_mean_size": 2.2, "mean_absolute_difference_in_changes_between_members_as_percent_of_their_mean_size": 25.0}, "optB88-vdW against rev-vdW-DF2": {"on_each_member's_sign": {"agree": 3, "disagree": 0}, "on_each_pair's_order": {"agree": 2, "disagree": 0, "too_close_to_tell": 1}, "mean_difference": 25.0, "mean_absolute_difference_as_percent_of_the_mean_size": 6.6, "mean_absolute_difference_in_changes_between_members_as_percent_of_their_mean_size": 0.0}}}, {"quantity": "the lowest temperature at which the precursor by itself goes on depositing its metal, or a carbide, nitride, oxide or phosphide of it, in K", "methods_and_checks": ["Our own mean-field simulations of thermal ALD on one face of the film, every 25 °C from 50 to 650 °C, with rate constants from plane-wave DFT: rev-vdW-DF2's structures and vibrations, and each functional's single points. Doses are 10 Pa of the precursor for 2 s and 100 Pa of each co-reactant for 10 s. optB88-vdW is close kin to rev-vdW-DF2, and RPBE has no dispersion, which can give a molecule a false barrier to landing. The model has only the film's own surface and buries free carbon only where a quantity says so, so it can miss the decomposition that ends a real window. It assumes that by-products never return, so that an uphill cycle can run, that a dose of Si or B limits itself, and that just one layer of a compound film can react in a cycle, and mixes freely. It also assumes that H and a co-reactant's own species don't crowd the precursor's, though in DFT's layers they do. Many windows rest on that, so a note gives rev-vdW-DF2's value with shared crowding where it differs. Each cycle has its own list of steps, whose choice can change a carbon-bearing precursor's growth hundreds of times, and decide whether there is any. A full layer can jam, since a step's products need their whole size in it, which can give a false lack of growth. Growth can be very sensitive to those sizes: making one residue 7% smaller cut one cycle's a hundredfold, and giving fragments that differ only in H their own sizes, in place of one, moved some onsets by over 200 K, in several functionals alike. Growth counts as the film's where it's near its composition, the precursor doesn't go on depositing with its residues, and no one foreign solid stays favoured, with over one atom a nm² of its foreign elements on the face, through all the doses (in unlimited growth, the precursor's) of the last cycle, or of most of the last ones where they swing. One usually is after some dose, so a real film may be impure. Growth doesn't count as self-limited where a longer dose of the precursor, or of a co-reactant with Al or Zn, was found to raise the deposit steeply, to several layers. All four functionals put every checked deposition from a halide, a carbonyl or RuO4 too far uphill, by about half of its enthalpy's mean size, so a lack of growth, or etching, may be false even where they agree. This model missed our pass mark against published processes (70% of each outcome right, and temperatures within 50 K, better than guessing their median and 75% in order). So did an earlier version, whose cases guided its changes. It ran at its own doses, on flat faces, and is fitted to no case, but wasn't built blind to any. Growth counted, self-limited or not, at any temperature that the paper tried, unless one foreign solid stayed favoured. The figures are rev-vdW-DF2's. Its new cases are too few for a pass. Of 6 processes that grew the metal, it grew it in 3, but all of those are just old cases with one more dose. In 6 that grew an oxide or a nitride, it grew no metal, but nothing else either. For 7 precursors, its temperatures of decomposition were a mean 219 K from the published ones (42% of the absolute temperature; +162 K with its sign), or 120 K (23%; +40 K) if their carbon can become graphite, against 85 K for guessing their median. Many of the published ones are only upper bounds, and one is disputed. On the old cases, which are no test of the changes, it grew the metal in 19 of the 24 that did (RPBE in 4, and rev-vdW-DF2 in 2 if every adsorbate crowds every other), and wrongly in 3 of the 11 that didn't. It was off by 78 K (16%; +58 K) in 18 lowest reported temperatures of growth, against 47 K for guessing, and by 267 K (50%; +255 K) in 8 of decomposition, or 126 K (24%; +37 K) with graphite, against 86 K. Temperatures outside 50 to 650 °C count as those ends, and without graphite 9 of the 15 precursors didn't decompose below 650 °C. Most of the processes that grew the metal burn the ligands of Ru, Rh or Ir, and none confirms the model's growth from a chloride, or of a silicide or an aluminide. The model also missed our pass mark on published processes for Co, Cu, Ni, Pt, W and four nitrides, with no silicide or aluminide among them. They were listed beforehand, but the model was then changed after runs on closely related cycles, and a few weren't calculated. In rev-vdW-DF2 it grew the metal in 13 of 15 that did (7 if every adsorbate crowds every other, and 4 in RPBE), though two of those were only a Cu precursor's own decomposition. The count stayed at 13 until more of nitrogen's steps were added, which made it 14, but that came after these results had been seen, so the gain is no test. It grew the metal in just 2 of 12 more that had been set aside as poorer tests. It grew a conducting nitride in 2 of 10 that did, and only from 450 °C. Of 28 that gave an oxide, another nitride or nothing, it wrongly grew the conductor in 11 (4 with that crowding), and nothing in 14. With O₂ or O₃ as the only co-reactant, all 12 processes of Co, Cu, Ni and W really gave oxides, but it gave the metal in 7. It was off by a mean 122 K (23% of the absolute temperature; +89 K with its sign) in 11 lowest reported temperatures of growth, most of all on the nitrides, against 79 K for guessing their median. In 11 temperatures of decomposition, many only bounds and none on Cu or Ni, it was off by 264 K (51%; +264 K), or 135 K (26%; +84 K) with graphite, against 66 K. Those figures count as 650 °C the 2 that didn't grow below that, and the 7 that didn't decompose (1 with graphite)."], "members": [{"member": "Ir(100)", "note": "No temperature can be given in rev-vdW-DF2, r²SCAN+rVV10, optB88-vdW and RPBE. The precursor's carbon has no sink in the model's main runs, so any that stays shuts the face, and limits the growth by assumption. A lack of deposition by the precursor alone, or a window's upper end, is therefore no sign that it's stable. In the other limit, if its carbon can also become graphite with no barrier, which may be too easy, the precursor alone first goes on depositing at 175 °C in rev-vdW-DF2. Only bare C atoms and chains become graphite, so any other fragments can jam the face, and delay that by over 100 K."}, {"member": "Ir(111)", "note": "No temperature can be given in RPBE. The precursor's carbon has no sink in the model's main runs, so any that stays shuts the face, and limits the growth by assumption. A lack of deposition by the precursor alone, or a window's upper end, is therefore no sign that it's stable. In the other limit, if its carbon can also become graphite with no barrier, which may be too easy, the precursor alone first goes on depositing at 175 °C in rev-vdW-DF2. Only bare C atoms and chains become graphite, so any other fragments can jam the face, and delay that by over 100 K.", "rev-vdW-DF2": 573.0, "r²SCAN+rVV10": 598.0, "optB88-vdW": 573.0}, {"member": "Ir(211)", "note": "No temperature can be given in RPBE. With shared crowding, 648 K. In the model all sites are alike, and each fragment and top has the best place that was found, so on this face every site can act as the step's edge, and the terraces have no paths of their own. As the precursor lands, a ligand already lets go of much of its hold on the metal, so its binding includes that, and its first barriers aren't those of the whole molecule. Whether a search finds such a form is partly chance, and can make similar precursors' binding differ by over 2 eV. The precursor's carbon has no sink in the model's main runs, so any that stays shuts the face, and limits the growth by assumption. A lack of deposition by the precursor alone, or a window's upper end, is therefore no sign that it's stable. In the other limit, if its carbon can also become graphite with no barrier, which may be too easy, the precursor alone first goes on depositing at 200 °C in rev-vdW-DF2. Only bare C atoms and chains become graphite, so any other fragments can jam the face, and delay that by over 100 K.", "rev-vdW-DF2": 898.0, "r²SCAN+rVV10": 823.0, "optB88-vdW": 523.0}], "agreement": {"margin": 25.0, "all methods": {"on_each_member's_sign": {"agree": 2, "disagree": 0}, "on_each_pair's_order": {"agree": 0, "disagree": 1}}, "r²SCAN+rVV10 against rev-vdW-DF2": {"on_each_member's_sign": {"agree": 2, "disagree": 0}, "on_each_pair's_order": {"agree": 1, "disagree": 0}, "mean_difference": -25.0, "mean_absolute_difference_as_percent_of_the_mean_size": 6.8, "mean_absolute_difference_in_changes_between_members_as_percent_of_their_mean_size": 30.8}, "optB88-vdW against rev-vdW-DF2": {"on_each_member's_sign": {"agree": 2, "disagree": 0}, "on_each_pair's_order": {"agree": 0, "disagree": 1}, "mean_difference": -188.0, "mean_absolute_difference_as_percent_of_the_mean_size": 25.5, "mean_absolute_difference_in_changes_between_members_as_percent_of_their_mean_size": 115.4}}}, {"quantity": "the lowest temperature at which one dose of the precursor by itself leaves a C atom a nm² in broken ligands, in K", "methods_and_checks": ["Our own mean-field simulations of thermal ALD on one face of the film, every 25 °C from 50 to 650 °C, with rate constants from plane-wave DFT: rev-vdW-DF2's structures and vibrations, and each functional's single points. Doses are 10 Pa of the precursor for 2 s and 100 Pa of each co-reactant for 10 s. optB88-vdW is close kin to rev-vdW-DF2, and RPBE has no dispersion, which can give a molecule a false barrier to landing. The model has only the film's own surface and buries free carbon only where a quantity says so, so it can miss the decomposition that ends a real window. It assumes that by-products never return, so that an uphill cycle can run, that a dose of Si or B limits itself, and that just one layer of a compound film can react in a cycle, and mixes freely. It also assumes that H and a co-reactant's own species don't crowd the precursor's, though in DFT's layers they do. Many windows rest on that, so a note gives rev-vdW-DF2's value with shared crowding where it differs. Each cycle has its own list of steps, whose choice can change a carbon-bearing precursor's growth hundreds of times, and decide whether there is any. A full layer can jam, since a step's products need their whole size in it, which can give a false lack of growth. Growth can be very sensitive to those sizes: making one residue 7% smaller cut one cycle's a hundredfold, and giving fragments that differ only in H their own sizes, in place of one, moved some onsets by over 200 K, in several functionals alike. Growth counts as the film's where it's near its composition, the precursor doesn't go on depositing with its residues, and no one foreign solid stays favoured, with over one atom a nm² of its foreign elements on the face, through all the doses (in unlimited growth, the precursor's) of the last cycle, or of most of the last ones where they swing. One usually is after some dose, so a real film may be impure. Growth doesn't count as self-limited where a longer dose of the precursor, or of a co-reactant with Al or Zn, was found to raise the deposit steeply, to several layers. All four functionals put every checked deposition from a halide, a carbonyl or RuO4 too far uphill, by about half of its enthalpy's mean size, so a lack of growth, or etching, may be false even where they agree. This model missed our pass mark against published processes (70% of each outcome right, and temperatures within 50 K, better than guessing their median and 75% in order). So did an earlier version, whose cases guided its changes. It ran at its own doses, on flat faces, and is fitted to no case, but wasn't built blind to any. Growth counted, self-limited or not, at any temperature that the paper tried, unless one foreign solid stayed favoured. The figures are rev-vdW-DF2's. Its new cases are too few for a pass. Of 6 processes that grew the metal, it grew it in 3, but all of those are just old cases with one more dose. In 6 that grew an oxide or a nitride, it grew no metal, but nothing else either. For 7 precursors, its temperatures of decomposition were a mean 219 K from the published ones (42% of the absolute temperature; +162 K with its sign), or 120 K (23%; +40 K) if their carbon can become graphite, against 85 K for guessing their median. Many of the published ones are only upper bounds, and one is disputed. On the old cases, which are no test of the changes, it grew the metal in 19 of the 24 that did (RPBE in 4, and rev-vdW-DF2 in 2 if every adsorbate crowds every other), and wrongly in 3 of the 11 that didn't. It was off by 78 K (16%; +58 K) in 18 lowest reported temperatures of growth, against 47 K for guessing, and by 267 K (50%; +255 K) in 8 of decomposition, or 126 K (24%; +37 K) with graphite, against 86 K. Temperatures outside 50 to 650 °C count as those ends, and without graphite 9 of the 15 precursors didn't decompose below 650 °C. Most of the processes that grew the metal burn the ligands of Ru, Rh or Ir, and none confirms the model's growth from a chloride, or of a silicide or an aluminide. The model also missed our pass mark on published processes for Co, Cu, Ni, Pt, W and four nitrides, with no silicide or aluminide among them. They were listed beforehand, but the model was then changed after runs on closely related cycles, and a few weren't calculated. In rev-vdW-DF2 it grew the metal in 13 of 15 that did (7 if every adsorbate crowds every other, and 4 in RPBE), though two of those were only a Cu precursor's own decomposition. The count stayed at 13 until more of nitrogen's steps were added, which made it 14, but that came after these results had been seen, so the gain is no test. It grew the metal in just 2 of 12 more that had been set aside as poorer tests. It grew a conducting nitride in 2 of 10 that did, and only from 450 °C. Of 28 that gave an oxide, another nitride or nothing, it wrongly grew the conductor in 11 (4 with that crowding), and nothing in 14. With O₂ or O₃ as the only co-reactant, all 12 processes of Co, Cu, Ni and W really gave oxides, but it gave the metal in 7. It was off by a mean 122 K (23% of the absolute temperature; +89 K with its sign) in 11 lowest reported temperatures of growth, most of all on the nitrides, against 79 K for guessing their median. In 11 temperatures of decomposition, many only bounds and none on Cu or Ni, it was off by 264 K (51%; +264 K), or 135 K (26%; +84 K) with graphite, against 66 K. Those figures count as 650 °C the 2 that didn't grow below that, and the 7 that didn't decompose (1 with graphite)."], "members": [{"member": "Ir(100)", "note": "Perhaps lower in rev-vdW-DF2, r²SCAN+rVV10, optB88-vdW and RPBE. The precursor's carbon has no sink in the model's main runs, so any that stays shuts the face, and limits the growth by assumption. A lack of deposition by the precursor alone, or a window's upper end, is therefore no sign that it's stable. In the other limit, if its carbon can also become graphite with no barrier, which may be too easy, the precursor alone first goes on depositing at 175 °C in rev-vdW-DF2. Only bare C atoms and chains become graphite, so any other fragments can jam the face, and delay that by over 100 K.", "rev-vdW-DF2": 323.0, "r²SCAN+rVV10": 323.0, "optB88-vdW": 323.0, "RPBE": 323.0}, {"member": "Ir(111)", "note": "None up to 923 K in RPBE. Perhaps lower in rev-vdW-DF2, r²SCAN+rVV10 and optB88-vdW. The precursor's carbon has no sink in the model's main runs, so any that stays shuts the face, and limits the growth by assumption. A lack of deposition by the precursor alone, or a window's upper end, is therefore no sign that it's stable. In the other limit, if its carbon can also become graphite with no barrier, which may be too easy, the precursor alone first goes on depositing at 175 °C in rev-vdW-DF2. Only bare C atoms and chains become graphite, so any other fragments can jam the face, and delay that by over 100 K.", "rev-vdW-DF2": 323.0, "r²SCAN+rVV10": 323.0, "optB88-vdW": 323.0}, {"member": "Ir(211)", "note": "Perhaps lower in rev-vdW-DF2, r²SCAN+rVV10, optB88-vdW and RPBE. In the model all sites are alike, and each fragment and top has the best place that was found, so on this face every site can act as the step's edge, and the terraces have no paths of their own. As the precursor lands, a ligand already lets go of much of its hold on the metal, so its binding includes that, and its first barriers aren't those of the whole molecule. Whether a search finds such a form is partly chance, and can make similar precursors' binding differ by over 2 eV. The precursor's carbon has no sink in the model's main runs, so any that stays shuts the face, and limits the growth by assumption. A lack of deposition by the precursor alone, or a window's upper end, is therefore no sign that it's stable. In the other limit, if its carbon can also become graphite with no barrier, which may be too easy, the precursor alone first goes on depositing at 200 °C in rev-vdW-DF2. Only bare C atoms and chains become graphite, so any other fragments can jam the face, and delay that by over 100 K.", "rev-vdW-DF2": 323.0, "r²SCAN+rVV10": 323.0, "optB88-vdW": 323.0, "RPBE": 323.0}], "agreement": {"margin": 25.0, "all methods but RPBE": {"on_each_member's_sign": {"agree": 3, "disagree": 0}, "on_each_pair's_order": {"agree": 0, "disagree": 0, "too_close_to_tell": 3}}, "all methods": {"on_each_member's_sign": {"agree": 3, "disagree": 0}, "on_each_pair's_order": {"agree": 0, "disagree": 0, "too_close_to_tell": 3}}, "r²SCAN+rVV10 against rev-vdW-DF2": {"on_each_member's_sign": {"agree": 3, "disagree": 0}, "on_each_pair's_order": {"agree": 0, "disagree": 0, "too_close_to_tell": 3}, "mean_difference": 0.0, "mean_absolute_difference_as_percent_of_the_mean_size": 0.0, "mean_absolute_difference_in_changes_between_members_as_percent_of_their_mean_size": null}, "optB88-vdW against rev-vdW-DF2": {"on_each_member's_sign": {"agree": 3, "disagree": 0}, "on_each_pair's_order": {"agree": 0, "disagree": 0, "too_close_to_tell": 3}, "mean_difference": 0.0, "mean_absolute_difference_as_percent_of_the_mean_size": 0.0, "mean_absolute_difference_in_changes_between_members_as_percent_of_their_mean_size": null}, "RPBE against rev-vdW-DF2": {"on_each_member's_sign": {"agree": 2, "disagree": 0}, "on_each_pair's_order": {"agree": 0, "disagree": 0, "too_close_to_tell": 1}, "mean_difference": 0.0, "mean_absolute_difference_as_percent_of_the_mean_size": 0.0, "mean_absolute_difference_in_changes_between_members_as_percent_of_their_mean_size": null}}}, {"quantity": "the lowest temperature at which the precursor by itself goes on depositing if its carbon can also become graphite with no barrier, in K", "methods_and_checks": ["Our own mean-field simulations of thermal ALD on one face of the film, every 25 °C from 50 to 650 °C, with rate constants from plane-wave DFT: rev-vdW-DF2's structures and vibrations, and each functional's single points. Doses are 10 Pa of the precursor for 2 s and 100 Pa of each co-reactant for 10 s. optB88-vdW is close kin to rev-vdW-DF2, and RPBE has no dispersion, which can give a molecule a false barrier to landing. The model has only the film's own surface and buries free carbon only where a quantity says so, so it can miss the decomposition that ends a real window. It assumes that by-products never return, so that an uphill cycle can run, that a dose of Si or B limits itself, and that just one layer of a compound film can react in a cycle, and mixes freely. It also assumes that H and a co-reactant's own species don't crowd the precursor's, though in DFT's layers they do. Many windows rest on that, so a note gives rev-vdW-DF2's value with shared crowding where it differs. Each cycle has its own list of steps, whose choice can change a carbon-bearing precursor's growth hundreds of times, and decide whether there is any. A full layer can jam, since a step's products need their whole size in it, which can give a false lack of growth. Growth can be very sensitive to those sizes: making one residue 7% smaller cut one cycle's a hundredfold, and giving fragments that differ only in H their own sizes, in place of one, moved some onsets by over 200 K, in several functionals alike. Growth counts as the film's where it's near its composition, the precursor doesn't go on depositing with its residues, and no one foreign solid stays favoured, with over one atom a nm² of its foreign elements on the face, through all the doses (in unlimited growth, the precursor's) of the last cycle, or of most of the last ones where they swing. One usually is after some dose, so a real film may be impure. Growth doesn't count as self-limited where a longer dose of the precursor, or of a co-reactant with Al or Zn, was found to raise the deposit steeply, to several layers. All four functionals put every checked deposition from a halide, a carbonyl or RuO4 too far uphill, by about half of its enthalpy's mean size, so a lack of growth, or etching, may be false even where they agree. This model missed our pass mark against published processes (70% of each outcome right, and temperatures within 50 K, better than guessing their median and 75% in order). So did an earlier version, whose cases guided its changes. It ran at its own doses, on flat faces, and is fitted to no case, but wasn't built blind to any. Growth counted, self-limited or not, at any temperature that the paper tried, unless one foreign solid stayed favoured. The figures are rev-vdW-DF2's. Its new cases are too few for a pass. Of 6 processes that grew the metal, it grew it in 3, but all of those are just old cases with one more dose. In 6 that grew an oxide or a nitride, it grew no metal, but nothing else either. For 7 precursors, its temperatures of decomposition were a mean 219 K from the published ones (42% of the absolute temperature; +162 K with its sign), or 120 K (23%; +40 K) if their carbon can become graphite, against 85 K for guessing their median. Many of the published ones are only upper bounds, and one is disputed. On the old cases, which are no test of the changes, it grew the metal in 19 of the 24 that did (RPBE in 4, and rev-vdW-DF2 in 2 if every adsorbate crowds every other), and wrongly in 3 of the 11 that didn't. It was off by 78 K (16%; +58 K) in 18 lowest reported temperatures of growth, against 47 K for guessing, and by 267 K (50%; +255 K) in 8 of decomposition, or 126 K (24%; +37 K) with graphite, against 86 K. Temperatures outside 50 to 650 °C count as those ends, and without graphite 9 of the 15 precursors didn't decompose below 650 °C. Most of the processes that grew the metal burn the ligands of Ru, Rh or Ir, and none confirms the model's growth from a chloride, or of a silicide or an aluminide. The model also missed our pass mark on published processes for Co, Cu, Ni, Pt, W and four nitrides, with no silicide or aluminide among them. They were listed beforehand, but the model was then changed after runs on closely related cycles, and a few weren't calculated. In rev-vdW-DF2 it grew the metal in 13 of 15 that did (7 if every adsorbate crowds every other, and 4 in RPBE), though two of those were only a Cu precursor's own decomposition. The count stayed at 13 until more of nitrogen's steps were added, which made it 14, but that came after these results had been seen, so the gain is no test. It grew the metal in just 2 of 12 more that had been set aside as poorer tests. It grew a conducting nitride in 2 of 10 that did, and only from 450 °C. Of 28 that gave an oxide, another nitride or nothing, it wrongly grew the conductor in 11 (4 with that crowding), and nothing in 14. With O₂ or O₃ as the only co-reactant, all 12 processes of Co, Cu, Ni and W really gave oxides, but it gave the metal in 7. It was off by a mean 122 K (23% of the absolute temperature; +89 K with its sign) in 11 lowest reported temperatures of growth, most of all on the nitrides, against 79 K for guessing their median. In 11 temperatures of decomposition, many only bounds and none on Cu or Ni, it was off by 264 K (51%; +264 K), or 135 K (26%; +84 K) with graphite, against 66 K. Those figures count as 650 °C the 2 that didn't grow below that, and the 7 that didn't decompose (1 with graphite)."], "members": [{"member": "Ir(100)", "note": "With shared crowding, 473 K. The precursor's carbon has no sink in the model's main runs, so any that stays shuts the face, and limits the growth by assumption. A lack of deposition by the precursor alone, or a window's upper end, is therefore no sign that it's stable. In the other limit, if its carbon can also become graphite with no barrier, which may be too easy, the precursor alone first goes on depositing at 175 °C in rev-vdW-DF2. Only bare C atoms and chains become graphite, so any other fragments can jam the face, and delay that by over 100 K.", "rev-vdW-DF2": 448.0, "r²SCAN+rVV10": 448.0, "optB88-vdW": 473.0, "RPBE": 448.0}, {"member": "Ir(111)", "note": "The precursor's carbon has no sink in the model's main runs, so any that stays shuts the face, and limits the growth by assumption. A lack of deposition by the precursor alone, or a window's upper end, is therefore no sign that it's stable. In the other limit, if its carbon can also become graphite with no barrier, which may be too easy, the precursor alone first goes on depositing at 175 °C in rev-vdW-DF2. Only bare C atoms and chains become graphite, so any other fragments can jam the face, and delay that by over 100 K.", "rev-vdW-DF2": 448.0, "r²SCAN+rVV10": 473.0, "optB88-vdW": 448.0, "RPBE": 523.0}, {"member": "Ir(211)", "note": "In the model all sites are alike, and each fragment and top has the best place that was found, so on this face every site can act as the step's edge, and the terraces have no paths of their own. As the precursor lands, a ligand already lets go of much of its hold on the metal, so its binding includes that, and its first barriers aren't those of the whole molecule. Whether a search finds such a form is partly chance, and can make similar precursors' binding differ by over 2 eV. The precursor's carbon has no sink in the model's main runs, so any that stays shuts the face, and limits the growth by assumption. A lack of deposition by the precursor alone, or a window's upper end, is therefore no sign that it's stable. In the other limit, if its carbon can also become graphite with no barrier, which may be too easy, the precursor alone first goes on depositing at 200 °C in rev-vdW-DF2. Only bare C atoms and chains become graphite, so any other fragments can jam the face, and delay that by over 100 K.", "rev-vdW-DF2": 473.0, "r²SCAN+rVV10": 498.0, "optB88-vdW": 498.0, "RPBE": 448.0}], "agreement": {"margin": 25.0, "all methods but RPBE": {"on_each_member's_sign": {"agree": 3, "disagree": 0}, "on_each_pair's_order": {"agree": 0, "disagree": 0, "too_close_to_tell": 3}}, "all methods": {"on_each_member's_sign": {"agree": 3, "disagree": 0}, "on_each_pair's_order": {"agree": 0, "disagree": 1, "too_close_to_tell": 2}}, "r²SCAN+rVV10 against rev-vdW-DF2": {"on_each_member's_sign": {"agree": 3, "disagree": 0}, "on_each_pair's_order": {"agree": 0, "disagree": 0, "too_close_to_tell": 3}, "mean_difference": 16.7, "mean_absolute_difference_as_percent_of_the_mean_size": 3.7, "mean_absolute_difference_in_changes_between_members_as_percent_of_their_mean_size": null}, "optB88-vdW against rev-vdW-DF2": {"on_each_member's_sign": {"agree": 3, "disagree": 0}, "on_each_pair's_order": {"agree": 0, "disagree": 0, "too_close_to_tell": 3}, "mean_difference": 16.7, "mean_absolute_difference_as_percent_of_the_mean_size": 3.7, "mean_absolute_difference_in_changes_between_members_as_percent_of_their_mean_size": null}, "RPBE against rev-vdW-DF2": {"on_each_member's_sign": {"agree": 3, "disagree": 0}, "on_each_pair's_order": {"agree": 0, "disagree": 0, "too_close_to_tell": 3}, "mean_difference": 16.7, "mean_absolute_difference_as_percent_of_the_mean_size": 7.3, "mean_absolute_difference_in_changes_between_members_as_percent_of_their_mean_size": null}}}, {"quantity": "the width of the film's window of self-limited growth up to 400 °C, in K (25 for each temperature in it)", "methods_and_checks": ["Our own mean-field simulations of thermal ALD on one face of the film, every 25 °C from 50 to 650 °C, with rate constants from plane-wave DFT: rev-vdW-DF2's structures and vibrations, and each functional's single points. Doses are 10 Pa of the precursor for 2 s and 100 Pa of each co-reactant for 10 s. optB88-vdW is close kin to rev-vdW-DF2, and RPBE has no dispersion, which can give a molecule a false barrier to landing. The model has only the film's own surface and buries free carbon only where a quantity says so, so it can miss the decomposition that ends a real window. It assumes that by-products never return, so that an uphill cycle can run, that a dose of Si or B limits itself, and that just one layer of a compound film can react in a cycle, and mixes freely. It also assumes that H and a co-reactant's own species don't crowd the precursor's, though in DFT's layers they do. Many windows rest on that, so a note gives rev-vdW-DF2's value with shared crowding where it differs. Each cycle has its own list of steps, whose choice can change a carbon-bearing precursor's growth hundreds of times, and decide whether there is any. A full layer can jam, since a step's products need their whole size in it, which can give a false lack of growth. Growth can be very sensitive to those sizes: making one residue 7% smaller cut one cycle's a hundredfold, and giving fragments that differ only in H their own sizes, in place of one, moved some onsets by over 200 K, in several functionals alike. Growth counts as the film's where it's near its composition, the precursor doesn't go on depositing with its residues, and no one foreign solid stays favoured, with over one atom a nm² of its foreign elements on the face, through all the doses (in unlimited growth, the precursor's) of the last cycle, or of most of the last ones where they swing. One usually is after some dose, so a real film may be impure. Growth doesn't count as self-limited where a longer dose of the precursor, or of a co-reactant with Al or Zn, was found to raise the deposit steeply, to several layers. All four functionals put every checked deposition from a halide, a carbonyl or RuO4 too far uphill, by about half of its enthalpy's mean size, so a lack of growth, or etching, may be false even where they agree. This model missed our pass mark against published processes (70% of each outcome right, and temperatures within 50 K, better than guessing their median and 75% in order). So did an earlier version, whose cases guided its changes. It ran at its own doses, on flat faces, and is fitted to no case, but wasn't built blind to any. Growth counted, self-limited or not, at any temperature that the paper tried, unless one foreign solid stayed favoured. The figures are rev-vdW-DF2's. Its new cases are too few for a pass. Of 6 processes that grew the metal, it grew it in 3, but all of those are just old cases with one more dose. In 6 that grew an oxide or a nitride, it grew no metal, but nothing else either. For 7 precursors, its temperatures of decomposition were a mean 219 K from the published ones (42% of the absolute temperature; +162 K with its sign), or 120 K (23%; +40 K) if their carbon can become graphite, against 85 K for guessing their median. Many of the published ones are only upper bounds, and one is disputed. On the old cases, which are no test of the changes, it grew the metal in 19 of the 24 that did (RPBE in 4, and rev-vdW-DF2 in 2 if every adsorbate crowds every other), and wrongly in 3 of the 11 that didn't. It was off by 78 K (16%; +58 K) in 18 lowest reported temperatures of growth, against 47 K for guessing, and by 267 K (50%; +255 K) in 8 of decomposition, or 126 K (24%; +37 K) with graphite, against 86 K. Temperatures outside 50 to 650 °C count as those ends, and without graphite 9 of the 15 precursors didn't decompose below 650 °C. Most of the processes that grew the metal burn the ligands of Ru, Rh or Ir, and none confirms the model's growth from a chloride, or of a silicide or an aluminide. The model also missed our pass mark on published processes for Co, Cu, Ni, Pt, W and four nitrides, with no silicide or aluminide among them. They were listed beforehand, but the model was then changed after runs on closely related cycles, and a few weren't calculated. In rev-vdW-DF2 it grew the metal in 13 of 15 that did (7 if every adsorbate crowds every other, and 4 in RPBE), though two of those were only a Cu precursor's own decomposition. The count stayed at 13 until more of nitrogen's steps were added, which made it 14, but that came after these results had been seen, so the gain is no test. It grew the metal in just 2 of 12 more that had been set aside as poorer tests. It grew a conducting nitride in 2 of 10 that did, and only from 450 °C. Of 28 that gave an oxide, another nitride or nothing, it wrongly grew the conductor in 11 (4 with that crowding), and nothing in 14. With O₂ or O₃ as the only co-reactant, all 12 processes of Co, Cu, Ni and W really gave oxides, but it gave the metal in 7. It was off by a mean 122 K (23% of the absolute temperature; +89 K with its sign) in 11 lowest reported temperatures of growth, most of all on the nitrides, against 79 K for guessing their median. In 11 temperatures of decomposition, many only bounds and none on Cu or Ni, it was off by 264 K (51%; +264 K), or 135 K (26%; +84 K) with graphite, against 66 K. Those figures count as 650 °C the 2 that didn't grow below that, and the 7 that didn't decompose (1 with graphite)."], "members": [{"member": "Ir(100)", "note": "With shared crowding, 175 K. At 225 °C rev-vdW-DF2 favours solid C after Ir(acac)(CO)2, by 1.11 eV an atom; and IrO2 after O3, by 0.49 eV an atom. The model keeps such atoms on top, for another dose to remove, so a real film may be less pure, or that solid. The precursor's carbon has no sink in the model's main runs, so any that stays shuts the face, and limits the growth by assumption. A lack of deposition by the precursor alone, or a window's upper end, is therefore no sign that it's stable. In the other limit, if its carbon can also become graphite with no barrier, which may be too easy, the precursor alone first goes on depositing at 175 °C in rev-vdW-DF2. Only bare C atoms and chains become graphite, so any other fragments can jam the face, and delay that by over 100 K. IrO2 or IrO3 leaves as fast as its vapour pressure in the model allows at 325 to 650 °C in rev-vdW-DF2; 500 to 650 °C in r²SCAN+rVV10; 350 to 650 °C in optB88-vdW. That rate is an upper bound, and the pressure can be several powers of ten off, so any etching, onset or end of growth there is unsure. Up to 400 °C the film is etched as IrO3 in only some functionals (400 °C in rev-vdW-DF2; 50 to 400 °C in RPBE), so that may be their error. At 50 °C that gas's vapour pressure is about 1e-21 Pa in rev-vdW-DF2, 1e-30 Pa in r²SCAN+rVV10, 1e-22 Pa in optB88-vdW and 1e2 Pa in RPBE.", "rev-vdW-DF2": 350.0, "r²SCAN+rVV10": 375.0, "optB88-vdW": 350.0, "RPBE": 0.0}, {"member": "Ir(111)", "note": "With shared crowding, 100 K. The precursor's own deposition leaves 75 K of rev-vdW-DF2's window if its carbon can also become graphite with no barrier. At 225 °C rev-vdW-DF2 favours solid C after Ir(acac)(CO)2, by 0.89 eV an atom; and IrO2 after O3, by 1.07 eV an atom. The model keeps such atoms on top, for another dose to remove, so a real film may be less pure, or that solid. The precursor's carbon has no sink in the model's main runs, so any that stays shuts the face, and limits the growth by assumption. A lack of deposition by the precursor alone, or a window's upper end, is therefore no sign that it's stable. In the other limit, if its carbon can also become graphite with no barrier, which may be too easy, the precursor alone first goes on depositing at 175 °C in rev-vdW-DF2. Only bare C atoms and chains become graphite, so any other fragments can jam the face, and delay that by over 100 K. IrO2 or IrO3 leaves as fast as its vapour pressure in the model allows at 325 to 350 and 425 to 650 °C in rev-vdW-DF2; 500 to 650 °C in r²SCAN+rVV10; 325 to 650 °C in optB88-vdW. That rate is an upper bound, and the pressure can be several powers of ten off, so any etching, onset or end of growth there is unsure. Up to 400 °C the film is etched as IrO3 in only some functionals (50 to 400 °C in RPBE), so that may be their error. At 50 °C that gas's vapour pressure is about 1e-21 Pa in rev-vdW-DF2, 1e-30 Pa in r²SCAN+rVV10, 1e-22 Pa in optB88-vdW and 1e2 Pa in RPBE.", "rev-vdW-DF2": 200.0, "optB88-vdW": 200.0, "RPBE": 0.0}, {"member": "Ir(211)", "note": "With shared crowding, 200 K. The precursor's own deposition leaves 50 K of rev-vdW-DF2's window if its carbon can also become graphite with no barrier. The model keeps such atoms on top, for another dose to remove, so a real film may be less pure, or that solid. In the model all sites are alike, and each fragment and top has the best place that was found, so on this face every site can act as the step's edge, and the terraces have no paths of their own. As the precursor lands, a ligand already lets go of much of its hold on the metal, so its binding includes that, and its first barriers aren't those of the whole molecule. Whether a search finds such a form is partly chance, and can make similar precursors' binding differ by over 2 eV. The precursor's carbon has no sink in the model's main runs, so any that stays shuts the face, and limits the growth by assumption. A lack of deposition by the precursor alone, or a window's upper end, is therefore no sign that it's stable. In the other limit, if its carbon can also become graphite with no barrier, which may be too easy, the precursor alone first goes on depositing at 200 °C in rev-vdW-DF2. Only bare C atoms and chains become graphite, so any other fragments can jam the face, and delay that by over 100 K. IrO2 or IrO3 leaves as fast as its vapour pressure in the model allows at 325 and 400 to 650 °C in rev-vdW-DF2; 500 to 650 °C in r²SCAN+rVV10; 325 to 650 °C in optB88-vdW; 75 °C in RPBE. That rate is an upper bound, and the pressure can be several powers of ten off, so any etching, onset or end of growth there is unsure. Up to 400 °C the film is etched as IrO3 in only some functionals (400 °C in rev-vdW-DF2; 50 to 400 °C in RPBE), so that may be their error. At 50 °C that gas's vapour pressure is about 1e-21 Pa in rev-vdW-DF2, 1e-30 Pa in r²SCAN+rVV10, 1e-22 Pa in optB88-vdW and 1e2 Pa in RPBE.", "rev-vdW-DF2": 250.0, "RPBE": 0.0}]}]}